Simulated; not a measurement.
{"formula": "Cs2RaBr4", "space_group": "I-42d", "property": "orbital make-up of the electronic states", "method": {"name": "r²SCAN+rVV10, with Löwdin's projections of the states", "program": "our DFT code", "known_error": "In our tests on 61 crystals, our DFT code and VASP agreed within 0.05 eV on a centre and 1 point on a share nine times in ten, but another choice of orbitals often changes a share by 10 to 60% of itself, and typically moves a centre by 0.1 eV, or by 0.3 for an early metal's d and 0.7 for a metal's p."}, "notes": ["Our DFT code projects the states on free atoms' orbitals, made orthogonal by Löwdin's method, and our own script averages over energy, so counts and shares are approximate.", "A shell's centre is the mean energy of the middle 80% of its filled states, over all its element's atoms, and its marks are the means around their 10% and 90% points. Its count includes its share of the bonds, so a formally empty shell has one too.", "Energies are from the valence-band top, and states are counted down to −17 eV. A shell may have gaps between its marks, so its centre is a mean and needn't be a level. Weight in a distant band can pull a mark far out, and the centre too.", "The shares of the highest filled and the lowest empty state are means over any states that are degenerate with them. Those within 0.3 eV can differ, since a flatter band nearby can outweigh that state.", "The empty d shell of Ra is projected on for the shares, and not for the counts.", "The empty d shell of Cs isn't projected on, so the other atoms' shares take in part of that weight.", "The d shell of Ra is wide enough to take in part of the neighbours' states, so its weight in the filled states can be too high.", "These states are calculated without spin–orbit coupling, which would split Br 4p and Cs 5p.", "The remaining notes are on the crystal's structure and ground state.", "Nearly all the compounds of Ra from which the hull is built are copies of like elements' compounds, so a missing competing phase is likelier than usual.", "The gap of a halide in r²SCAN+rVV10 is typically 25 to 35% too narrow, by our tests."], "caution": "Some of these results are doubtful; see the notes after them.", "structure": {"cell": {"a": 10.261, "c": 10.461}, "sites": [["Cs", "8d", 0.3873, 0.25, 0.125], ["Ra", "4a", 0, 0, 0], ["Br", "16e", 0.0724, 0.1802, 0.286]], "relaxed_in": "r²SCAN+rVV10", "starting_structure": "a guess, made by putting other elements into another crystal's structure, with its cell estimated from like compounds, by learned potentials and a fit to DFT's volumes"}, "values": {"filled_shells": {"Cs 5p": {"electrons_per_atom": 6.0, "centre_eV": -6.4, "lower_mark_eV": -6.5, "upper_mark_eV": -6.2}, "Br 4p": {"electrons_per_atom": 5.8, "centre_eV": -0.82, "lower_mark_eV": -1.5, "upper_mark_eV": -0.2}}, "shares_within_0.3_eV_of_the_valence_band_top_percent": {"Br 4p": 96, "Ra 6d": 1, "the rest": 3}, "shares_within_0.3_eV_of_the_conduction_band_bottom_percent": {"Br 4p": 3, "Ra 6d": 2, "the rest": 95}, "shares_of_the_highest_filled_state_percent": {"Br 4p": 98, "the rest": 2}, "shares_of_the_lowest_empty_state_percent": {"Ra 6d": 2, "Br 4p": 1, "the rest": 98}}, "ground_state": {"method": "r²SCAN+rVV10", "program": "our DFT code", "energy_above_hull_meV_per_atom": 16, "magnetic_order": "none"}, "notes_on_the_results": {"notes": ["The highest energy at which Cs 5p holds most of the states is −6.25 eV, and the next band begins 4.35 eV above that.", "The rest of the states lies in shells that aren't named, such as most elements' outer s, or in no orbital, as between the atoms. At the conduction-band bottom it is so large that the named shells are a poor description. Most metals' empty p shells aren't projected on, so their neighbours' counts and shares take in part of that weight."]}, "run_times": {"this_property": ["Our DFT code, r²SCAN+rVV10 single point with density of states, 2 runs (14 atoms, 4×4×4 k-mesh, 8×8×8 k-mesh for the density of states): 58 to 94 s each on 16 vCPUs (Intel Xeon).", "Of these, the runs added for the analysis of the shells (methods run: r²SCAN+rVV10) used 15 vCPU-minutes.", "Of these, the runs added for the analysis of the band edges (methods run: r²SCAN+rVV10) used 25 vCPU-minutes.", "A calculation may also rest on runs that weren't added for it."]}}